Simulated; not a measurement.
{"title": "Diffusion of Rh through ordered Ta₄N₃, as an interstitial", "series": ["Guests in ordered Ta₄N₃, between the sites", "Rh in conducting nitrides, between the sites"], "method": "Plane-wave PAW DFT in our DFT code, in a neutral periodic cell of the ideal crystal, of fixed size, at 0 K, with no zero-point energy or spin–orbit coupling. The learned potentials PET-MAD-S 1.6 and PET-OMat-S 1.0 proposed starting structures, and give none of the values. r²SCAN relaxed them with quicker settings: a 2×2×2 k-mesh, a smearing of 0.2 eV, coarser grids, larger cores for a host's late metals, and plane waves that fade out around 390 eV. r²SCAN's energies are single points at those structures, on a 6×6×6 mesh (interpolated from a coarser one) with that cutoff at 510 eV and a search for lower electronic and magnetic states, and are extrapolated from a smearing of 0.1 eV to none. PBEsol, RPBE and optB86b-vdW gave single points on the coarse mesh, with spin only where r²SCAN has moments and with those structures stretched to each one's own lattice, and take r²SCAN's correction for the mesh. Tantalum has 13 valence electrons.", "search": "As the barrier was high, each potential first led a narrow search of its own. Since a low form had been set aside, a wider search let a displaced atom go about 6.1 Å from the guest, in place of 4.7. That one is kept, and with the quicker settings its highest saddle lay 0.66 eV lower in r²SCAN. In it the potential found 29 forms and tried 130 paths between them. Over all the searches, r²SCAN made 99 relaxations, screened the saddles that could matter by single points, and made 73 climbing-image elastic bands, from bent starts. No saddle's vibrations were calculated. The search lets the guest push out a host atom that stays near, but adds no other defect to the ideal crystal. This is diffusion through the perfect lattice, while in a real film grain boundaries are often much faster.", "definitions": "The migration barrier is the highest saddle of the lowest path found on which the guest can travel without end, over the defect's lowest form. The highest saddle over the guest's own element is the solution energy plus the barrier. The guest comes from face-centred cubic Rh. A relaxation volume is by how much the defect would swell the crystal at a fixed shape (which the bulk modulus also assumes), and directions are on the conventional cell's three axes.", "known_errors": "Interstitials' barriers in compounds haven't been checked against measurements. In tests, a final mesh 1.6 times as dense moved 9 barriers by 0.01 eV on average (0.4% of their size, and 0.03 eV at most), and 21 vacancies' formation energies by 0.03 eV on average (1.4% of their size, and 0.13 eV at most). Cells of twice the size moved 14 barriers by 0.09 eV on average (3.0% of their size, and 0.39 eV at most), and 12 vacancies' formation energies by 0.07 eV on average (2.3% of their size, and 0.29 eV at most). VASP in our DFT code's place moved 7 barriers by 0.01 eV on average (0.3% of their size, and 0.02 eV at most), and 4 vacancies' formation energies by 0.01 eV on average (0.3% of their size, and 0.02 eV at most). The search can miss a lower path or form. Of 53 routes that a test searched again, twice as hard and with other potentials, 4 ended with a saddle or a resting form over 0.1 eV lower, and 2 with one that much higher, by up to 23% of the barrier. ", "host": {"name": "ordered Ta₄N₃", "structure": "Nb₄N₃ type, which is rock salt with ordered vacancies on a quarter of the nitrogen sites", "space_group": "I4/mmm (139)", "r²SCAN lattice constants, Å": [4.381, 4.381, 8.578], "r²SCAN bulk modulus, GPa": 324, "supercell": "112 sites, at least 12.26 Å from their images", "formation energy, eV per atom": {"r²SCAN": -1.06, "PBEsol": -1.1, "RPBE": -0.75, "optB86b-vdW": -1.09}, "r²SCAN mean Bader charges, e": {"Ta": 1.41, "N": -1.89}}, "values": {"migration barrier, eV": {"r²SCAN": 3.07, "PBEsol": 3.33, "RPBE": 2.93, "optB86b-vdW": 3.2}, "solution energy, eV": {"r²SCAN": 4.66, "PBEsol": 4.54, "RPBE": 4.41, "optB86b-vdW": 4.41}, "highest saddle over the guest's own element, eV": {"r²SCAN": 7.74, "PBEsol": 7.87, "RPBE": 7.35, "optB86b-vdW": 7.6}, "directions": "That barrier is for travel within the (0 0 1) plane or any equivalent.", "migration barrier in all three dimensions (an upper bound), eV": {"r²SCAN": 4.18, "PBEsol": 4.4, "RPBE": 3.91, "optB86b-vdW": 4.28}, "agreement": "r²SCAN, PBEsol, RPBE and optB86b-vdW put the migration barrier from 2.93 to 3.33 eV, a spread of 13% of r²SCAN's value."}, "rates": {"about": "Each is log₁₀ of a rate in s⁻¹, as ν exp(−E/kT) with that functional's energy. ν is 16 THz, the frequency in a sine-shaped well of the limiting hop's r²SCAN height, length and mass. That leaves out the entropy and the number of equivalent hops, which can add two or more decades, and an error of 0.1 eV is 0.75 decades at 400 °C.", "one interstitial's passages over the highest saddle": {"100 °C": {"r²SCAN": -28.3, "PBEsol": -31.8, "RPBE": -26.4, "optB86b-vdW": -30.0}, "400 °C": {"r²SCAN": -9.8, "PBEsol": -11.7, "RPBE": -8.8, "optB86b-vdW": -10.7}, "800 °C": {"r²SCAN": -1.2, "PBEsol": -2.4, "RPBE": -0.6, "optB86b-vdW": -1.8}}}, "the lowest form, in r²SCAN": {"form": "The guest lies off the sites, 1.99 Å from the nearest.", "guest's nearest atoms' distances, Å": {"Ta": [2.33, 2.33, 2.46, 2.46, 2.46, 2.46]}, "guest's Bader charge, e": -1.43, "guest's Bader volume, Å³": 16.5, "guest's moment, μB": 0.0, "relaxation volume, Å³": 16.1, "atoms around the guest (x y z from it, Å)": "Ta 0.00 0.00 -2.33; Ta 0.00 0.00 2.33; Ta -2.46 0.00 0.00; Ta 0.00 2.46 0.00; Ta 0.00 -2.46 0.00; Ta 2.46 0.00 0.00; N -2.21 0.00 2.14; N 0.00 2.21 2.14; N -2.21 0.00 -2.14; N 0.00 -2.21 -2.14; N 0.00 2.21 -2.14; N 2.21 0.00 -2.14; N 2.21 0.00 2.14; N 0.00 -2.21 2.14; N 2.20 -2.20 0.00; N -2.20 -2.20 0.00; N -2.20 2.20 0.00; N 2.20 2.20 0.00"}, "the highest saddle, in r²SCAN": {"on a hop in which": "an atom of N moves 1.8 Å", "that atom's nearest atoms' distances, Å": {"Ta": [1.96, 1.97, 2.06, 2.23], "N": [2.48, 2.5]}, "guest's nearest atoms' distances, Å": {"Ta": [2.37, 2.44, 2.44, 2.44, 2.44, 2.48], "N": [2.91, 2.99, 3.03]}, "guest's Bader charge, e": -1.41, "guest's Bader volume, Å³": 16.8, "guest's moment, μB": 0.0, "relaxation volume, Å³": 20.7, "atoms around the guest (x y z from it, Å)": "Ta 0.21 0.30 -2.34; Ta -0.02 0.02 2.44; Ta 0.01 -2.44 0.14; Ta 0.02 2.44 0.07; Ta -2.44 -0.01 0.11; Ta 2.47 -0.03 0.19; N 0.01 -2.09 -2.02; N -2.18 -0.03 -2.04; N 2.33 -0.04 -1.95; N -2.20 2.19 0.18; N -2.19 -2.20 0.15; N 0.01 2.18 2.22; N 2.24 2.18 0.24; N 2.22 -2.21 0.16; N -2.21 -0.01 2.25; N 0.01 -2.20 2.27; N 2.20 -0.02 2.30"}, "path": {"about": "Energies here are r²SCAN's with the quicker settings, over form A, which is the lowest with the final ones. These hops can be repeated without end, and each round advances the guest by 4.38 Å along [1 0 0] on average.", "forms": {"A": {"energy, eV": 0.0, "form": "The guest lies off the sites, 1.99 Å from the nearest."}, "B": {"energy, eV": 2.81, "form": "The guest lies off the sites, 1.85 Å from the nearest. Empty or shared site: N (2.9 Å from the guest). An atom of N (3.4 Å from the guest) lies off the sites, 1.89 Å from an atom of Ta."}, "C": {"energy, eV": 0.87, "form": "The guest lies off the sites, 1.95 Å from the nearest. Empty or shared site: N (3.0 Å from the guest). An atom of N (5.2 Å from the guest) lies off the sites, 2.13 Å from an atom of Ta."}, "D": {"energy, eV": 1.71, "form": "The guest is on a site of N, 0.13 Å from its centre. An atom of N (3.1 Å from the guest) lies off the sites, 2.1 Å from an atom of Ta."}}, "hops": [{"from": "A", "to": "B", "in which": "an atom of N moves 1.76 Å", "top, eV": 3.12}, {"from": "B", "to": "C", "in which": "an atom of N moves 1.8 Å", "top, eV": 3.19}, {"from": "C", "to": "D", "in which": "the guest moves 2.91 Å", "top, eV": 3.04}, {"from": "D", "to": "C", "in which": "the guest moves 2.91 Å", "top, eV": 3.04}, {"from": "C", "to": "B", "in which": "an atom of N moves 1.8 Å", "top, eV": 3.19}, {"from": "B", "to": "A", "in which": "an atom of N moves 1.76 Å", "top, eV": 3.12}]}, "notes_on_the_results": {"doubts": ["In r²SCAN this ideal crystal would gain by forming vacancies at any chemical potentials, so a real one probably differs from it, and nothing is given for an equilibrium."]}, "run_times": ["r²SCAN relaxation of the perfect supercell, in our DFT code (112 atoms): 73 s on 16 vCPUs (AMD EPYC).", "r²SCAN single points at the full cutoff, on the fine mesh with a search for lower electronic states, and on the coarse mesh, in our DFT code (112 atoms): 1,028 s on 16 vCPUs (AMD EPYC).", "single points in PBEsol, RPBE, optB86b-vdW, in our DFT code (112 atoms): 108 s on 8 vCPUs (AMD EPYC).", "relaxations of a reference crystal or molecule in each functional, in our DFT code, 8 runs (1 to 7 atoms): 5 to 128 s each on 8 vCPUs (AMD EPYC).", "a search for forms and paths with the learned potential PET-MAD-S 1.6, which only proposes structures, 2 runs (113 atoms): 1,613 to 2,443 s each on 8 vCPUs (AMD EPYC).", "a stretch of the search for the lowest path, which is many r²SCAN relaxations and elastic bands, in our DFT code, 3 runs (113 atoms): 507 to 814 s each on one H100.", "a search for forms and paths with the learned potential PET-OMat-S 1.0, which only proposes structures (113 atoms): 3,824 s on 8 vCPUs (AMD EPYC).", "r²SCAN single points at the full cutoff, on the fine mesh with a search for lower electronic states, and on the coarse mesh, in our DFT code, 5 runs (113 atoms): 42 to 48 s each on one H100.", "single points in PBEsol, RPBE, optB86b-vdW, in our DFT code (113 atoms): 42 s on one H100."]}